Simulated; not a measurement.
{"series": "Crystals of F and V", "what_changes": "the composition, and with it the structure", "about": "These values are gathered from the members' own records, and the series may have further members that aren't given here. A pair of members is compared in the methods that have both. The methods disagree on it if two put it in opposite orders, each by more than any stated margin, and it's otherwise too close to tell if one is within that margin. Signs are counted likewise. A percentage is null where the mean size is within the margin. Agreement between methods doesn't show that they're right.", "quantities": [{"quantity": "the static energy of formation from the elements, in eV an atom", "methods_and_checks": ["Plane-wave PAW DFT, with no Hubbard U or spin–orbit coupling. rev-vdW-DF2 made the structures, and the other functionals are single points on those. Each energy had a search for lower electronic states, and is extrapolated to no smearing. optB88-vdW is close kin to rev-vdW-DF2, so their agreement shows little, and RPBE has no dispersion, which leaves layered and molecular crystals strained or unbound. F is counted from the free molecule. This sort of solid hasn't been checked against measurements here."], "members": [{"member": "VF5 in Pnma (62)", "rev-vdW-DF2": -2.784, "r²SCAN+rVV10": -2.952, "optB88-vdW": -2.85, "RPBE": -2.633}, {"member": "VF4 in P2_1/c (14)", "rev-vdW-DF2": -2.885, "r²SCAN+rVV10": -3.143, "optB88-vdW": -2.975, "RPBE": -2.714}, {"member": "VF3 in R-3c (167)", "rev-vdW-DF2": -2.965, "r²SCAN+rVV10": -3.32, "optB88-vdW": -3.07, "RPBE": -2.78}, {"member": "VF2 in P4_2/mnm (136)", "rev-vdW-DF2": -2.543, "r²SCAN+rVV10": -3.075, "optB88-vdW": -2.685, "RPBE": -2.399}], "agreement": {"margin": 0.01, "all methods": {"on_each_member's_sign": {"agree": 4, "disagree": 0}, "on_each_pair's_order": {"agree": 5, "disagree": 1}}, "r²SCAN+rVV10 against rev-vdW-DF2": {"on_each_member's_sign": {"agree": 4, "disagree": 0}, "on_each_pair's_order": {"agree": 5, "disagree": 1}, "mean_difference": -0.328, "mean_absolute_difference_as_percent_of_the_mean_size": 11.7, "mean_absolute_difference_in_changes_between_members_as_percent_of_their_mean_size": 87.0}, "optB88-vdW against rev-vdW-DF2": {"on_each_member's_sign": {"agree": 4, "disagree": 0}, "on_each_pair's_order": {"agree": 6, "disagree": 0}, "mean_difference": -0.101, "mean_absolute_difference_as_percent_of_the_mean_size": 3.6, "mean_absolute_difference_in_changes_between_members_as_percent_of_their_mean_size": 17.8}, "RPBE against rev-vdW-DF2": {"on_each_member's_sign": {"agree": 4, "disagree": 0}, "on_each_pair's_order": {"agree": 6, "disagree": 0}, "mean_difference": 0.163, "mean_absolute_difference_as_percent_of_the_mean_size": 5.8, "mean_absolute_difference_in_changes_between_members_as_percent_of_their_mean_size": 10.5}}}]}